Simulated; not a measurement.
{"formula": "SiP2O7", "space_group": "P-1", "property": "orbital make-up of the electronic states", "method": {"name": "r²SCAN, with Löwdin's projections of the states", "program": "our DFT code", "known_error": "In our tests on 61 crystals, our DFT code and VASP agreed within 0.05 eV on a centre and 1 point on a share nine times in ten, but another choice of orbitals often changes a share by 10 to 60% of itself, and typically moves a centre by 0.1 eV, or by 0.3 for an early metal's d and 0.7 for a metal's p."}, "notes": ["Our DFT code projects the states on free atoms' orbitals, made orthogonal by Löwdin's method, and our own script averages over energy, so counts and shares are approximate.", "A shell's centre is the mean energy of the middle 80% of its filled states, over all its element's atoms, and its marks are the means around their 10% and 90% points. Its count includes its share of the bonds, so a formally empty shell has one too.", "What a shell has below the lowest energy that is counted, as in the 2s bands of N, O and F, is left out, so its count can be short.", "Energies are from the valence-band top, and states are counted down to −12 eV. A shell may have gaps between its marks, so its centre is a mean and needn't be a level. Weight in a distant band can pull a mark far out, and the centre too.", "The shares of the highest filled and the lowest empty state are means over any states that are degenerate with them. Those within 0.3 eV can differ, since a flatter band nearby can outweigh that state.", "The remaining notes are on the crystal's structure and ground state.", "The gap in r²SCAN is typically 20 to 30% too narrow, by our tests."], "caution": "Some of these results are doubtful; see the notes after them.", "structure": {"cell": {"a": 4.571, "b": 6.609, "c": 7.523, "alpha": 91.23, "beta": 93.47, "gamma": 104.04}, "sites": [["Si", "1a", 0, 0, 0], ["Si", "1h", 0.5, 0.5, 0.5], ["P", "2i", 0.0093, 0.6367, 0.26], ["P", "2i", 0.3906, 0.7569, 0.8114], ["O", "2i", 0.11, 0.8296, 0.1542], ["O", "2i", 0.1745, 0.3358, 0.5841], ["O", "2i", 0.1933, 0.9088, 0.8286], ["O", "2i", 0.2062, 0.535, 0.8732], ["O", "2i", 0.2821, 0.5547, 0.3141], ["O", "2i", 0.3283, 0.1929, 0.0639], ["O", "2i", 0.4467, 0.7241, 0.6169]], "relaxed_in": "r²SCAN", "starting_structure": "a guess, made by putting other elements into another crystal's structure, and relaxing or resizing it with learned potentials"}, "values": {"filled_shells": {"Si 3p": {"electrons_per_atom": 1.0, "centre_eV": -7.08, "lower_mark_eV": -9.4, "upper_mark_eV": -4.1}, "P 3p": {"electrons_per_atom": 1.1, "centre_eV": -6.04, "lower_mark_eV": -9.1, "upper_mark_eV": -2.4}, "O 2p": {"electrons_per_atom": 5.1, "centre_eV": -3.36, "lower_mark_eV": -8.1, "upper_mark_eV": -0.8}}, "shares_within_0.3_eV_of_the_valence_band_top_percent": {"O 2p": 98, "the rest": 1}, "shares_within_0.3_eV_of_the_conduction_band_bottom_percent": {"O 2p": 7, "P 3p": 3, "Si 3p": 1, "the rest": 89}, "shares_of_the_highest_filled_state_percent": {"O 2p": 98, "the rest": 1}, "shares_of_the_lowest_empty_state_percent": {"O 2p": 6, "P 3p": 2, "the rest": 92}}, "ground_state": {"method": "r²SCAN", "program": "our DFT code", "energy_above_hull_meV_per_atom": 0, "magnetic_order": "none"}, "notes_on_the_results": {"notes": ["The rest of the states lies in shells that aren't named, such as most elements' outer s, or in no orbital, as between the atoms. At the conduction-band bottom it is so large that the named shells are a poor description."]}, "run_times": {"this_property": ["Our DFT code, r²SCAN single point with density of states (20 atoms, 96 k-points, 936-point k-mesh for the density of states): 92 s on 16 vCPUs (Intel Xeon)."]}}